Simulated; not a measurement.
{"property": "how strain changes a point defect's energies", "host": "germanium", "formula": "Ge", "defect": "C on a site of Ge paired with Sn on a site of Ge", "symbol": "C_Ge–Sn_Ge", "method": "Plane-wave PAW DFT, in a supercell of 256 sites with one k-point away from Γ, Gaussian smearing of 0.01 eV and no symmetry, at 0 K and without vibrations, dispersion or spin–orbit coupling. Each charge starts from its own lowest site, structure and spin, which a search of many sites, rebonded shapes and random moves had found in r²SCAN and HSE06, without strain and with an older build. HSE06 relaxed the atoms to 0.005 eV/Å without strain, and to 0.01 at each strain of the series. DD-r²SCAN and r²SCAN each moved the atoms again, without strain. Each method has its own lattice and elastic constants, and its cutoff's middle is 390 eV in HSE06, 450 eV in DD-r²SCAN and 450 eV in r²SCAN. DD-r²SCAN is a dielectric-dependent global hybrid on r²SCAN, whose 5.8% of exact exchange is the inverse of r²SCAN's optical permittivity. Each relaxed cell was searched for lower electronic states. A strained one starts from the unstrained structure and magnetic order, so another form may come lower under strain. Dipoles come from the stress less the perfect supercell's, averaged over the defect's own symmetry.", "known_error": "Against measurements, and as a share of their mean size, HSE06 missed the volumes of 12 dopants in Si, Ge, GaAs and diamond by 20% on average, the pressure shifts of 16 levels in Si, Ge, GaAs and InP by 19%, and the traceless dipoles of 6 defects in Si and diamond by 26%, with every clear sign right. Most of those levels' shifts are largely the band's own. No other host was checked, and so no oxide or nitride.", "definitions": "Strain and stress are positive in tension. The conventional cell's a lies along x and its b in the plane of x and y, and tensors are listed as xx, yy, zz, yz, xz and xy. The elastic dipole is minus the formation energy's slope in the strain, with the atoms' chemical potentials fixed. The relaxation volume is that energy's slope in the pressure, where 1 Å³ is 6.24 meV/GPa. It's the crystal's change of volume at a fixed number of sites. An atom's listed neighbours are only its nearest, and may leave out bonds that are over about a tenth longer. Germanium's gap and conduction edge are taken at L, as in the real crystal, though a method can put Γ lower. Under biaxial strain the crystal is a film on the named plane with a free face, and under uniaxial stress a bar along the named direction with free sides, both by linear elasticity. Slopes are for the printed orientation under each equivalent plane or direction. The series takes at each sign the one that lowers the energy most, as if the defect could turn.", "notes": ["In this host relaxation volumes, and the slopes that follow from them, depend on the supercell's size. In r²SCAN a larger supercell changed 9 of 13 tested states' relaxation volumes in this host by 12 to 36%."], "host_crystal": {"space_group": "Fd-3m", "a_b_c_Å": {"HSE06": [5.686, 5.686, 5.686], "DD-r²SCAN": [5.667, 5.667, 5.667], "r²SCAN": [5.676, 5.676, 5.676]}, "volume_per_atom_Å3": {"HSE06": 22.98, "DD-r²SCAN": 22.75, "r²SCAN": 22.86}, "bulk_modulus_GPa": {"HSE06": 72, "DD-r²SCAN": 74, "r²SCAN": 72}, "elastic_constants_in_HSE06_GPa": {"C11": 128, "C12": 44, "C44": 68}, "band_gap_eV": {"HSE06": 0.74, "DD-r²SCAN": 0.67, "r²SCAN": 0.43}, "gap_under_pressure_meV_per_GPa": {"HSE06": 50.6, "DD-r²SCAN": 48.3, "r²SCAN": 46.5}}, "states": [{"charge": 0, "net_spin_μB": 0, "structure_in_HSE06": {"point_group_within_0.04_Å": "3m", "in_words": "One C has 3 Ge at 2.08 Å and 1 Sn at 2.27 Å, and lies on a site of Ge, which in the perfect crystal has 4 neighbours at a mean 2.46 Å. One Sn has 1 C at 2.27 Å and 3 Ge at 2.64 Å, and lies 0.33 Å from a site of Ge, which in the perfect crystal has 4 neighbours at a mean 2.46 Å. The host's other largest moves are Ge by 0.34 Å, Ge by 0.34 Å and Ge by 0.34 Å.", "nearest_atoms_Å": ["C -0.65 -0.65 0.65", "Sn 0.65 0.65 -0.65", "Ge 0.61 -1.82 1.82", "Ge -1.82 0.61 1.82", "Ge -1.82 -1.82 -0.61", "Ge 2.28 -0.65 -2.28", "Ge -0.65 2.28 -2.28", "Ge 2.28 2.28 0.65"]}, "Bader_charges_and_volumes_in_HSE06": "C -1.34 e and 16.0 Å³; Sn +0.64 e and 25.1 Å³", "elastic_dipole_eV": {"HSE06": [-7.9, -7.9, -7.9, -0.4, -0.4, 0.4], "DD-r²SCAN": [-7.4, -7.4, -7.4, -0.4, -0.4, 0.4], "r²SCAN": [-7.2, -7.2, -7.2, -0.4, -0.4, 0.4]}, "relaxation_volume_Å3": {"HSE06": -17.5, "DD-r²SCAN": -16.1, "r²SCAN": -16.1}, "slopes_of_the_formation_energy": {"meV_per_%_of_biaxial_strain": {"(0 0 1), (0 1 0), (1 0 0)": {"HSE06": 103, "DD-r²SCAN": 97, "r²SCAN": 94}}, "meV_per_%_of_strain_under_uniaxial_stress": {"[1 1 0], [1 0 -1], [0 1 -1]": {"HSE06": 46, "DD-r²SCAN": 43, "r²SCAN": 42}, "[1 -1 0], [0 1 1], [1 0 1]": {"HSE06": 55, "DD-r²SCAN": 52, "r²SCAN": 50}}}}], "agreement_of_the_methods": "Each of the defect's volumes and slopes has 3 methods. Of the 4 that aren't close to zero, they agree on every sign, and their range is a median 9% of the largest size. With r²SCAN in a supercell of 440 sites with its own shape and k-point, the relaxation volume of the charge 0 is -16.1 Å³ against -16.1, which differs by 0% of the host's volume per atom. Its dipole's components change by up to 0.0 eV and its principal values by 0.0, of at most 7.6.", "series_in_HSE06": {"hydrostatic_pressure": {"volume_change_%": [-1.5, 0.0, 1.5], "pressure_GPa": [1.13, 0.0, -1.04], "band_gap_eV": [0.796, 0.74, 0.686], "charge_0": {"change_in_formation_energy_meV": [-121, 0, 116], "mean_distance_from_C_to_its_3_nearest_Ge_Å": [2.071, 2.081, 2.091], "mean_distance_from_Sn_to_its_1_nearest_C_Å": [2.255, 2.265, 2.275]}}, "biaxial_strain_on_(0 0 1)_unless_another_is_named": {"strain_%": [-2.0, -1.0, 0.0, 1.0, 2.0], "stress_GPa": [-3.05, -1.47, 0.0, 1.36, 2.62], "volume_change_per_unit_strain": 1.3, "band_gap_eV": [0.715, 0.735, 0.74, 0.598, 0.45], "charge_0": {"change_in_formation_energy_meV": [-218, -106, 0, 100, 195], "mean_distance_from_C_to_its_3_nearest_Ge_Å": [2.063, 2.072, 2.081, 2.09, 2.098], "mean_distance_from_Sn_to_its_1_nearest_C_Å": [2.247, 2.256, 2.265, 2.274, 2.282]}}, "uniaxial_stress_along_[1 1 0]_unless_another_is_named": {"strain_%": [-1.0, 0.0, 1.0], "stress_GPa": [-1.42, 0.0, 1.35], "volume_change_per_unit_strain": 0.64, "band_gap_eV": [0.639, 0.74, 0.616], "charge_0": {"direction": ["[1 -1 0]", null, "[1 1 0]"], "change_in_formation_energy_meV": [-56, 0, 45], "mean_distance_from_C_to_its_3_nearest_Ge_Å": [2.075, 2.081, 2.083], "mean_distance_from_Sn_to_its_1_nearest_C_Å": [2.265, 2.265, 2.274]}}}, "run_times": ["HSE06 relaxation and search for lower states of the perfect supercell, in the DFT code (256 atoms): 84 s on one H200.", "HSE06 relaxation and search for lower states, in the DFT code (256 atoms): 94 s on one H100.", "HSE06 relaxations and searches for lower states under strain of the perfect supercell, in the DFT code, 4 runs (256 atoms): 146 to 266 s each on one H200.", "HSE06 relaxations and searches for lower states under strain, in the DFT code (256 atoms): 658 s on one H100.", "DD-r²SCAN relaxation and search for lower states of the perfect supercell, in the DFT code (256 atoms): 108 s on one H200.", "DD-r²SCAN relaxation and search for lower states, in the DFT code (256 atoms): 108 s on one H100.", "r²SCAN relaxation and search for lower states of the perfect supercell, in the DFT code, 2 runs (256 to 440 atoms): 252 to 864 s each on 32 vCPUs (AMD EPYC).", "r²SCAN relaxation and search for lower states, in the DFT code, 2 runs (256 to 440 atoms): 511 to 1,422 s each on 32 vCPUs (Intel Xeon, Intel Xeon 6975P-C).", "r²SCAN relaxation and search for lower states, in the DFT code, in which at least one calculation stopped for want of memory (440 atoms): 758 s on 32 vCPUs (Intel Xeon 6975P-C)."]}